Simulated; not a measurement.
{"series": "Core-level shifts of the host's atoms around a guest on a site of N next to O on a site of N in bulk hexagonal BN", "what_changes": "the guest and the charge, and with them at times the shape or the kind of site", "about": "These values are gathered from the members' own records, and the series may have further members that aren't given here. A pair of members is compared in the methods that have both. The methods disagree on it if two put it in opposite orders, each by more than any stated margin, and it's otherwise too close to tell if one is within that margin. Signs are counted likewise. A percentage is null where the mean size is within the margin. Agreement between methods doesn't show that they're right.", "quantities": [{"quantity": "the B 1s shift of the defect's own B, or else of the one whose bonds it changes most, or if our count of bonds finds none, of the one within 5.5 Å that has the largest initial-state shift, against its own site in the perfect crystal (or, if it's on none, the mean of the sites), in eV", "methods_and_checks": ["Each is a ΔSCF shift in VASP, with a whole core hole, on r²SCAN's structure in a cell of 168 sites, and is positive for a higher binding energy. A small v is a vacancy. This method missed its lab check: r²SCAN's shifts of hosts' atoms were a mean 56% off those measured for the same bonds at surfaces, at interfaces and in films, mostly too large at charged defects and too small at neutral ones, and its shifts of guests were 89% off. That of Si–H in silicon had the wrong sign, and no metal's line was checked. In our test on one pair of gas molecules, the frozen core of this PAW file for B made the B 1s shift 7% larger than all-electron ΔSCF's in PySCF."], "members": [{"member": "C_N–O_N(0)", "note": "The B is on or near a site of its own, 1.4 Å from the nearest part of the defect, and has 1 C at 1.43 Å, 1 N at 1.43 Å and 1 O at 1.54 Å. Another B's initial-state shift in r²SCAN is the other way, +1.50 eV against this one's -0.32.", "r²SCAN": -0.65, "HSE06": -0.65, "PBEsol": -0.57}, {"member": "O_N–O_N(0)", "note": "The B is on or near a site of its own, 1.4 Å from the nearest part of the defect, and has 1 O at 1.36 Å, 1 N at 1.51 Å and 1 B at 1.70 Å. Another B's initial-state shift in r²SCAN is the other way, -0.79 eV against this one's +0.33.", "r²SCAN": 0.18, "HSE06": 0.24, "PBEsol": 0.22}], "agreement": {"margin": 0.1, "all methods": {"on_each_member's_sign": {"agree": 2, "disagree": 0}, "on_each_pair's_order": {"agree": 1, "disagree": 0}}, "HSE06 against r²SCAN": {"on_each_member's_sign": {"agree": 2, "disagree": 0}, "on_each_pair's_order": {"agree": 1, "disagree": 0}, "mean_difference": 0.03, "mean_absolute_difference_as_percent_of_the_mean_size": 7.2, "mean_absolute_difference_in_changes_between_members_as_percent_of_their_mean_size": 7.2}, "PBEsol against r²SCAN": {"on_each_member's_sign": {"agree": 2, "disagree": 0}, "on_each_pair's_order": {"agree": 1, "disagree": 0}, "mean_difference": 0.06, "mean_absolute_difference_as_percent_of_the_mean_size": 14.5, "mean_absolute_difference_in_changes_between_members_as_percent_of_their_mean_size": 4.8}}}]}